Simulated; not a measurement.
{"series": "Adsorption of CF4 on monoclinic HfO₂(-111)", "what_changes": "how the surface is ended", "about": "These values are gathered from the members' own records, and the series may have further members that aren't given here. A pair of members is compared in the methods that have both. The methods disagree on it if two put it in opposite orders, each by more than any stated margin, and it's otherwise too close to tell if one is within that margin. Signs are counted likewise. A percentage is null where the mean size is within the margin. Agreement between methods doesn't show that they're right.", "quantities": [{"quantity": "adsorption energy, in eV", "methods_and_checks": ["Plane-wave PAW DFT, with one adsorbate in a periodic slab's cell. A learned potential proposed the poses, r²SCAN+rVV10 relaxed the best, and the other functionals took its lowest structure, which they relaxed again on metals and left as it was elsewhere, so another form may be lower in them. Each value is for the lowest structure found in which the adsorbate stays whole, counted from the clean slab and the free adsorbate, and is negative for binding. A member that reacted in every start, or in effect in its lowest structure, is missing. Reactions weren't searched for and no barrier was calculated, so a member with no remark on a lower product may be only metastable too. Members can also differ in their cell, as each one's coverage shows, and unlike surfaces in their slab's thickness and in how fully they're ended."], "members": [{"member": "bare monoclinic HfO₂(-111)", "note": "0.8 per nm²; F bonded to the surface's Hf at 2.62 Å; its class is unchecked against measurements", "r²SCAN+rVV10": -0.43, "rev-vdW-DF2": -0.26, "RPBE-D3": -0.12, "HSE06-D3": -0.28, "ωB97M-V": -0.42}, {"member": "chlorinated monoclinic HfO₂(-111), with 2.3 terminal Cl and 6.9 bridging Cl per nm²", "note": "0.8 per nm²; no bond to the surface; its class is unchecked against measurements", "r²SCAN+rVV10": -0.21, "rev-vdW-DF2": -0.16, "RPBE-D3": -0.12, "HSE06-D3": -0.17, "ωB97M-V": -0.21}, {"member": "fluorinated monoclinic HfO₂(-111), with 18.3 F per nm²", "note": "0.8 per nm²; no bond to the surface; counted from a metastable form of the clean slab; its class is unchecked against measurements", "r²SCAN+rVV10": -0.31, "rev-vdW-DF2": -0.18, "RPBE-D3": -0.08, "HSE06-D3": -0.2, "ωB97M-V": -0.3}, {"member": "hydroxylated monoclinic HfO₂(-111), with 2.3 terminal OH and 2.3 bridging OH per nm²", "note": "0.8 per nm²; F bonded to the surface's Hf at 2.60 Å; its class is unchecked against measurements", "r²SCAN+rVV10": -0.42, "rev-vdW-DF2": -0.24, "RPBE-D3": -0.12, "HSE06-D3": -0.27, "ωB97M-V": -0.4}, {"member": "hydroxylated monoclinic HfO₂(-111), with 2.3 terminal OH, 2.3 bridging OH and 2.3 H₂O per nm²", "note": "0.8 per nm²; F partly bonded to the surface's Hf at 2.82 Å; its class is unchecked against measurements", "r²SCAN+rVV10": -0.34, "rev-vdW-DF2": -0.19, "RPBE-D3": -0.12, "HSE06-D3": -0.22, "ωB97M-V": -0.32}], "agreement": {"margin": 0.05, "all methods": {"on_each_member's_sign": {"agree": 5, "disagree": 0}, "on_each_pair's_order": {"agree": 0, "disagree": 0, "too_close_to_tell": 10}}, "rev-vdW-DF2 against r²SCAN+rVV10": {"on_each_member's_sign": {"agree": 5, "disagree": 0}, "on_each_pair's_order": {"agree": 5, "disagree": 0, "too_close_to_tell": 5}, "mean_difference": 0.136, "mean_absolute_difference_as_percent_of_the_mean_size": 39.8, "mean_absolute_difference_in_changes_between_members_as_percent_of_their_mean_size": 54.5}, "RPBE-D3 against r²SCAN+rVV10": {"on_each_member's_sign": {"agree": 5, "disagree": 0}, "on_each_pair's_order": {"agree": 0, "disagree": 0, "too_close_to_tell": 10}, "mean_difference": 0.23, "mean_absolute_difference_as_percent_of_the_mean_size": 67.3, "mean_absolute_difference_in_changes_between_members_as_percent_of_their_mean_size": 94.5}, "HSE06-D3 against r²SCAN+rVV10": {"on_each_member's_sign": {"agree": 5, "disagree": 0}, "on_each_pair's_order": {"agree": 5, "disagree": 0, "too_close_to_tell": 5}, "mean_difference": 0.114, "mean_absolute_difference_as_percent_of_the_mean_size": 33.3, "mean_absolute_difference_in_changes_between_members_as_percent_of_their_mean_size": 47.3}, "ωB97M-V against r²SCAN+rVV10": {"on_each_member's_sign": {"agree": 5, "disagree": 0}, "on_each_pair's_order": {"agree": 8, "disagree": 0, "too_close_to_tell": 2}, "mean_difference": 0.012, "mean_absolute_difference_as_percent_of_the_mean_size": 3.5, "mean_absolute_difference_in_changes_between_members_as_percent_of_their_mean_size": 9.1}}}]}